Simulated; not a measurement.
{"series": "Adsorption of HfCp(NMe2)3 on hydroxylated HfO₂", "what_changes": "its form and face", "about": "These values are gathered from the members' own records, and the series may have further members that aren't given here. A pair of members is compared in the methods that have both. The methods disagree on it if two put it in opposite orders, each by more than any stated margin, and it's otherwise too close to tell if one is within that margin. Signs are counted likewise. A percentage is null where the mean size is within the margin. Agreement between methods doesn't show that they're right.", "quantities": [{"quantity": "adsorption energy, in eV", "methods_and_checks": ["Plane-wave PAW DFT, with one adsorbate in a periodic slab's cell. A learned potential proposed the poses, r²SCAN+rVV10 relaxed the best, and the other functionals took its lowest structure, which they relaxed again on metals and left as it was elsewhere, so another form may be lower in them. Each value is for the lowest structure found in which the adsorbate stays whole, counted from the clean slab and the free adsorbate, and is negative for binding. A member that reacted in every start, or in effect in its lowest structure, is missing. Reactions weren't searched for and no barrier was calculated, so a member with no remark on a lower product may be only metastable too. Members can also differ in their cell, as each one's coverage shows, and unlike surfaces in their slab's thickness and in how fully they're ended."], "members": [{"member": "hydroxylated monoclinic HfO₂(-111), with 2.3 terminal OH and 2.3 bridging OH per nm²", "note": "0.8 per nm²; N bonded to the surface's Hf at 2.44 Å, hydrogen-bonded; its class is unchecked against measurements", "r²SCAN+rVV10": -1.49, "rev-vdW-DF2": -1.06, "RPBE-D3": -1.24, "HSE06-D3": -1.64, "ωB97M-V": -1.64}, {"member": "hydroxylated monoclinic HfO₂(001), with 7.6 bridging OH per nm²", "note": "0.9 per nm²; Hf bonded to the surface's O at 2.20 Å, with 3 Hf–C bonds much stretched; without the slab its periodic images attract it by 0.12 eV in r²SCAN+rVV10; the search also met a lower product of a reaction, at -1.85 eV in r²SCAN+rVV10; its class is unchecked against measurements; its own record has a doubt", "r²SCAN+rVV10": -1.4, "rev-vdW-DF2": -0.88, "RPBE-D3": -0.9, "HSE06-D3": -1.57, "ωB97M-V": -1.56}, {"member": "amorphous HfO₂ with 6.7 OH per nm²", "note": "0.8 per nm²; Hf bonded to the surface's O at 2.14 Å, hydrogen-bonded, with 1 Hf–O bond of the slab opened; the search also met a lower product of a reaction, at -2.19 eV in r²SCAN+rVV10; its class is unchecked against measurements", "r²SCAN+rVV10": -1.63, "rev-vdW-DF2": -1.25, "RPBE-D3": -1.27, "HSE06-D3": -1.61, "ωB97M-V": -1.72}], "agreement": {"margin": 0.05, "all methods": {"on_each_member's_sign": {"agree": 3, "disagree": 0}, "on_each_pair's_order": {"agree": 1, "disagree": 0, "too_close_to_tell": 2}}, "rev-vdW-DF2 against r²SCAN+rVV10": {"on_each_member's_sign": {"agree": 3, "disagree": 0}, "on_each_pair's_order": {"agree": 3, "disagree": 0}, "mean_difference": 0.443, "mean_absolute_difference_as_percent_of_the_mean_size": 29.4, "mean_absolute_difference_in_changes_between_members_as_percent_of_their_mean_size": 60.9}, "RPBE-D3 against r²SCAN+rVV10": {"on_each_member's_sign": {"agree": 3, "disagree": 0}, "on_each_pair's_order": {"agree": 2, "disagree": 0, "too_close_to_tell": 1}, "mean_difference": 0.37, "mean_absolute_difference_as_percent_of_the_mean_size": 24.6, "mean_absolute_difference_in_changes_between_members_as_percent_of_their_mean_size": 108.7}, "HSE06-D3 against r²SCAN+rVV10": {"on_each_member's_sign": {"agree": 3, "disagree": 0}, "on_each_pair's_order": {"agree": 1, "disagree": 0, "too_close_to_tell": 2}, "mean_difference": -0.1, "mean_absolute_difference_as_percent_of_the_mean_size": 7.5, "mean_absolute_difference_in_changes_between_members_as_percent_of_their_mean_size": 82.6}, "ωB97M-V against r²SCAN+rVV10": {"on_each_member's_sign": {"agree": 3, "disagree": 0}, "on_each_pair's_order": {"agree": 3, "disagree": 0}, "mean_difference": -0.133, "mean_absolute_difference_as_percent_of_the_mean_size": 8.8, "mean_absolute_difference_in_changes_between_members_as_percent_of_their_mean_size": 30.4}}}]}